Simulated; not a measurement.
{"subject": "Diffusion of Re along the coincidence interface of Ir(111) with Ti-terminated TiN(111)", "series": ["Solutes and the host's own atoms diffusing along the coincidence interface of Ir(111) with Ti-terminated TiN(111), in which the moving element changes", "Diffusion of Re along interfaces of Ir (fcc), in which the liner or cap changes"], "method": "Plane-wave PAW r²SCAN, at a cutoff of 570 eV, with no spin–orbit coupling, zero-point energy, tunnelling or entropy. The periodic cell has 187 sites and one defect, 10.9 Å from its images. Its size is fixed, as are the atoms at its second interface, 13.4 Å away through the Ir and 9.4 Å on the other side. The perfect crystal's cell has 108 sites, and meshes that are about as dense. A learned potential proposed the defect's forms and the hops between them, some of several atoms at once, from 4.5 Å into the Ir, where heights are negative, to 1.0 Å beyond the interface. The guest wasn't tried on the sites of the TiN or inside that, where it may lie lower. An optimiser of ours then relaxed on r²SCAN's forces the forms that might be lowest, and the forms and saddles of the lowest routes, aiming at 0.03 eV/Å, on 4 k-points and with a Gaussian smearing of 0.25 eV. Those runs had no spin. It passed by those of the host's hops that the potential, corrected by the case's DFT results, put about 0.3 eV or more under their route's top. Hops in which atoms pass from site to site in a ring round the cell were left out. Each relaxed hop was traced from end to end, in steps that move no atom by more than about 1 Å, so a short one may have no points but its ends and its top. No frequencies were calculated. Each energy is a single point on 25 k-points, with a search for lower electronic states, extrapolated from a smearing of 0.15 eV. There the program solves a few k-points and interpolates to the rest, and the search's trials take a coarser mesh. The other methods are such single points on r²SCAN's deciding structures, on 25 k-points, scaled to their own volume of Ir: PBEsol (480 eV, lengths × 0.9959) and RPBE (480 eV, lengths × 1.011). Lengths, charges and moments are r²SCAN's. A route is a chain of hops that carries Re on without end, at least partly along the named direction, and its migration barrier is its highest point over that defect's lowest form. A guest and its vacancy or extra atom travel together, within about half the cell's width, so routes on which they part are left out. Each activation energy counts from the lowest state in its own cell, so where the interface binds the mover it can have a higher one than the crystal and still carry more. An activation energy adds the cost of forming that defect from the lowest state of Re in the same cell, with the host's atoms taken from or given to the perfect crystal.", "known_errors": "In random cases without a gap, a second search, twice as hard and on another potential, changed the easiest direction's value by 0.03 eV on average (2% of the mean value), and by over 0.1 eV in 4 of 32, and the other direction's by 0.02 eV on average (1% of the mean value), and by over 0.1 eV in 3 of 32. In tests, mostly of metals' grain boundaries, a new search in a cell of about twice the area changed the easiest direction's value by 0.15 eV on average (8% of the mean value), and by over 0.1 eV in 7 of 12, and the other direction's by 0.13 eV on average (6% of the mean value), and by over 0.1 eV in 3 of 11. One ordered boundary or interface at 0 K isn't a real one, which is more disordered and has many routes.", "lab_check": "This sort missed its lab check, of activation energies along wires' interfaces. Differences between liners or caps were off by 0.39 eV, or 128% of their measured size. Real liners and caps are often amorphous, and ours are crystals.", "clean_interface": {"method": "r²SCAN", "surface_cells_of_wire_and_partner": [16, 13], "angle_between_their_shortest_lattice_vectors_deg": 13.9, "wire_strain_percent": 0, "partner_principal_strains_percent": [0.8, 0.8], "wire_thickness_A": 13.4, "partner_thickness_A": 9.4, "wire_atoms_in_a_full_layer": 16, "wire_atoms_added_at_the_interface": 0, "wires_outer_layers": [{"atoms": 16, "spacing_from_the_partners_first_layer_A": 2.2}], "pairs_across_the_interface": {"Ir-N": {"shortest_A": 3.36}, "Ir-Ti": {"shortest_A": 2.41, "within_3.61_A": {"pairs_per_nm2": 46.9, "mean_A": 2.88}}}, "work_of_separation_J_m2": 5.85, "work_of_parting_one_layer_within_the_wire_J_m2": 3.65, "found_by": "learned potentials' searches over translations and the number of the wire's atoms, with the lowest forms relaxed in r²SCAN. The orientation and termination were chosen, and the interface was kept sharp."}, "doubts": ["Some of these results are doubtful; see the notes after them."], "in_the_perfect_crystal": [{"defect": "Re on a site", "searched": {"PET-MAD": {"starts": 5, "forms": 1}, "r²SCAN": {"forms": 1}}, "forms": [{"form": "A", "Re": {"neighbours_A": {"Ir": [2.7, 2.7, 2.7, 2.7, 2.7, 2.7, 2.7, 2.7, 2.7, 2.7, 2.7, 2.7]}, "next_atom_beyond_those_A": 3.85, "Voronoi_volume_A3": 13.9, "from_the_nearest_Ir_site_A": 0.0, "Bader_charge_e": 0.84}, "over_the_lowest_form_eV": {"r²SCAN": 0.0}}], "lowest_form_over_the_lowest_state_of_Re_here_eV": {"r²SCAN": 0.0, "PBEsol": 0.0, "RPBE": 0.0}}, {"defect": "Re in place of Ir, with one Ir vacancy", "searched": {"PET-MAD": {"starts": 20, "forms": 6, "paths": 12}, "r²SCAN": {"forms": 4, "paths": 1}}, "forms": [{"form": "A", "Re": {"neighbours_A": {"Ir": [2.68, 2.68, 2.68, 2.68, 2.7, 2.7, 2.71, 2.71, 2.71, 2.71, 2.71, 2.74]}, "next_atom_beyond_those_A": 3.83, "Voronoi_volume_A3": 14.0, "from_the_nearest_Ir_site_A": 0.03, "Bader_charge_e": 0.85}, "emptiest_Ir_site_before_it_was_emptied": {"neighbours_A": {"Ir": [2.72, 2.72, 2.72, 2.72, 2.72, 2.72, 2.72, 2.72, 2.72, 2.72, 2.72, 2.72]}, "next_atom_beyond_those_A": 3.84, "Voronoi_volume_A3": 14.2}, "nearest_atom_to_that_site_now_A": 2.68, "Re_to_that_A": 5.4, "over_the_lowest_form_eV": {"r²SCAN": 0.0}}, {"form": "B", "Re": {"neighbours_A": {"Ir": [2.69, 2.69, 2.7, 2.7, 2.7, 2.7, 2.7, 2.7, 2.7, 2.7, 2.7, 2.7]}, "next_atom_beyond_those_A": 3.84, "Voronoi_volume_A3": 13.9, "from_the_nearest_Ir_site_A": 0.0, "Bader_charge_e": 0.84}, "emptiest_Ir_site_before_it_was_emptied": {"neighbours_A": {"Ir": [2.72, 2.72, 2.72, 2.72, 2.72, 2.72, 2.72, 2.72, 2.72, 2.72, 2.72, 2.72]}, "next_atom_beyond_those_A": 3.84, "Voronoi_volume_A3": 14.2}, "nearest_atom_to_that_site_now_A": 2.67, "Re_to_that_A": 7.19, "over_the_lowest_form_eV": {"r²SCAN": 0.03}}, {"form": "C", "Re": {"neighbours_A": {"Ir": [2.68, 2.68, 2.68, 2.68, 2.7, 2.7, 2.7, 2.7, 2.72, 2.72, 2.72, 2.72]}, "next_atom_beyond_those_A": 3.84, "Voronoi_volume_A3": 13.9, "from_the_nearest_Ir_site_A": 0.03, "Bader_charge_e": 0.83}, "emptiest_Ir_site_before_it_was_emptied": {"neighbours_A": {"Ir": [2.72, 2.72, 2.72, 2.72, 2.72, 2.72, 2.72, 2.72, 2.72, 2.72, 2.72, 2.72]}, "next_atom_beyond_those_A": 3.84, "Voronoi_volume_A3": 14.2}, "nearest_atom_to_that_site_now_A": 2.68, "Re_to_that_A": 3.81, "over_the_lowest_form_eV": {"r²SCAN": 0.09}}, {"form": "D", "Re": {"neighbours_A": {"Ir": [2.66, 2.66, 2.66, 2.66, 2.68, 2.69, 2.69, 2.71, 2.71, 2.71, 2.72]}, "next_atom_beyond_those_A": 3.8, "Voronoi_volume_A3": 14.7, "from_the_nearest_Ir_site_A": 0.02, "Bader_charge_e": 0.84}, "emptiest_Ir_site_before_it_was_emptied": {"neighbours_A": {"Ir": [2.72, 2.72, 2.72, 2.72, 2.72, 2.72, 2.72, 2.72, 2.72, 2.72, 2.72, 2.72]}, "next_atom_beyond_those_A": 3.84, "Voronoi_volume_A3": 14.2}, "nearest_atom_to_that_site_now_A": 2.66, "Re_to_that_A": 2.7, "over_the_lowest_form_eV": {"r²SCAN": 0.2}}], "lowest_form_over_the_lowest_state_of_Re_here_eV": {"r²SCAN": 1.61, "PBEsol": 1.86, "RPBE": 1.53}, "main_hops": [{"hop": 1, "between_forms": ["D", "D"], "atoms_that_move_A": [["Re", 2.68]], "Re_at_the_top": {"neighbours_A": {"Ir": [2.46, 2.46, 2.46, 2.46, 2.92, 2.92, 2.94, 2.94]}, "next_atom_beyond_those_A": 3.59, "Voronoi_volume_A3": 17.6, "Bader_charge_e": 0.88, "moment_muB": 1.01}, "top_over_its_two_ends_eV": {"r²SCAN": [3.18, 3.18]}, "top_over_the_lowest_form_eV": {"r²SCAN": 3.38}}], "lowest_route_in_any_direction": {"hops_in_a_repeat": 4, "repeat_A": 2.72, "highest_hop": 1, "migration_barrier_eV": {"r²SCAN": 3.38, "PBEsol": 3.6, "RPBE": 3.25}}}, {"defect": "Re as an interstitial, or on a site beside an interstitial Ir atom", "not_calculated": "The learned potential put this defect's forms, and any routes that it found, over 1 eV above another's."}], "at_the_interface": [{"defect": "Re on a site", "searched": {"PET-MAD": {"starts": 28, "forms": 12}, "r²SCAN": {"forms": 6}}, "forms": [{"form": "A", "Re": {"height_A": -3.33, "neighbours_A": {"Ir": [2.67, 2.69, 2.69, 2.69, 2.69, 2.71, 2.72, 2.72, 2.72, 2.74, 2.75, 2.78]}, "next_atom_beyond_those_A": 3.81, "Voronoi_volume_A3": 14.1, "from_the_nearest_Ir_site_A": 0.02, "Bader_charge_e": 0.81}, "over_the_lowest_form_eV": {"r²SCAN": 0.0}}, {"form": "B", "Re": {"height_A": -3.36, "neighbours_A": {"Ir": [2.67, 2.68, 2.68, 2.68, 2.68, 2.69, 2.7, 2.71, 2.72, 2.74, 2.78, 2.78]}, "next_atom_beyond_those_A": 3.83, "Voronoi_volume_A3": 14.1, "from_the_nearest_Ir_site_A": 0.0, "Bader_charge_e": 0.81}, "over_the_lowest_form_eV": {"r²SCAN": 0.0}}, {"form": "C", "Re": {"height_A": -3.34, "neighbours_A": {"Ir": [2.67, 2.68, 2.69, 2.7, 2.7, 2.71, 2.72, 2.73, 2.73, 2.74, 2.75, 2.77]}, "next_atom_beyond_those_A": 3.83, "Voronoi_volume_A3": 14.2, "from_the_nearest_Ir_site_A": 0.01, "Bader_charge_e": 0.8}, "over_the_lowest_form_eV": {"r²SCAN": 0.03}}], "lowest_form_over_the_lowest_state_of_Re_here_eV": {"r²SCAN": 0.0, "PBEsol": 0.0, "RPBE": 0.0}}, {"defect": "Re in place of Ir, with one Ir vacancy", "searched": {"PET-MAD": {"starts": 292, "forms": 263, "paths": 195}, "r²SCAN": {"forms": 20, "paths": 5, "further_tops_looked_at": 2}}, "forms": [{"form": "A", "Re": {"height_A": -3.34, "neighbours_A": {"Ir": [2.68, 2.68, 2.69, 2.69, 2.7, 2.7, 2.71, 2.72, 2.73, 2.74, 2.76, 2.77]}, "next_atom_beyond_those_A": 3.81, "Voronoi_volume_A3": 14.1, "from_the_nearest_Ir_site_A": 0.01, "Bader_charge_e": 0.84}, "emptiest_Ir_site_before_it_was_emptied": {"height_A": -3.42, "neighbours_A": {"Ir": [2.68, 2.68, 2.68, 2.69, 2.69, 2.69, 2.72, 2.72, 2.72, 2.74, 2.74, 2.74]}, "next_atom_beyond_those_A": 3.82, "Voronoi_volume_A3": 14.0}, "nearest_atom_to_that_site_now_A": 2.55, "Re_to_that_A": 5.42, "over_the_lowest_form_eV": {"r²SCAN": 0.0}}, {"form": "B", "Re": {"height_A": -3.36, "neighbours_A": {"Ir": [2.64, 2.66, 2.66, 2.66, 2.68, 2.7, 2.71, 2.73, 2.74, 2.76, 2.76]}, "next_atom_beyond_those_A": 3.79, "Voronoi_volume_A3": 15.0, "from_the_nearest_Ir_site_A": 0.01, "Bader_charge_e": 0.81}, "emptiest_Ir_site_before_it_was_emptied": {"height_A": -3.36, "neighbours_A": {"Ir": [2.69, 2.7, 2.7, 2.7, 2.7, 2.72, 2.72, 2.73, 2.74, 2.75, 2.79, 2.8]}, "next_atom_beyond_those_A": 3.83, "Voronoi_volume_A3": 14.3}, "nearest_atom_to_that_site_now_A": 2.64, "Re_to_that_A": 2.7, "over_the_lowest_form_eV": {"r²SCAN": 0.58}}, {"form": "C", "Re": {"height_A": -3.36, "neighbours_A": {"Ir": [2.66, 2.66, 2.67, 2.67, 2.67, 2.68, 2.7, 2.72, 2.73, 2.76, 2.78]}, "next_atom_beyond_those_A": 3.82, "Voronoi_volume_A3": 15.0, "from_the_nearest_Ir_site_A": 0.02, "Bader_charge_e": 0.81}, "emptiest_Ir_site_before_it_was_emptied": {"height_A": -3.36, "neighbours_A": {"Ir": [2.69, 2.7, 2.7, 2.7, 2.7, 2.72, 2.72, 2.73, 2.74, 2.75, 2.79, 2.8]}, "next_atom_beyond_those_A": 3.83, "Voronoi_volume_A3": 14.3}, "nearest_atom_to_that_site_now_A": 2.61, "Re_to_that_A": 2.7, "over_the_lowest_form_eV": {"r²SCAN": 0.6}}], "lowest_form_over_the_lowest_state_of_Re_here_eV": {"r²SCAN": 1.04, "PBEsol": 1.33, "RPBE": 1.0}, "main_hops": [{"hop": 1, "between_forms": ["one that isn't listed", "one that isn't listed"], "atoms_that_move_A": [["Re", 2.7]], "Re_at_the_top": {"height_A": -3.25, "neighbours_A": {"Ir": [2.47, 2.49, 2.51, 2.53, 2.65, 2.86, 3.04, 3.04]}, "next_atom_beyond_those_A": 3.41, "Voronoi_volume_A3": 17.6, "Bader_charge_e": 0.83, "moment_muB": 1.07}, "top_over_the_lowest_form_eV": {"r²SCAN": 3.49}}, {"hop": 2, "between_forms": ["B", "C"], "atoms_that_move_A": [["Re", 2.71]], "Re_at_the_top": {"height_A": -3.17, "neighbours_A": {"Ir": [2.47, 2.48, 2.5, 2.5, 2.72, 2.77]}, "next_atom_beyond_those_A": 3.11, "Voronoi_volume_A3": 17.7, "Bader_charge_e": 0.83, "moment_muB": 0.99}, "top_over_its_two_ends_eV": {"r²SCAN": [2.96, 2.95]}, "top_over_the_lowest_form_eV": {"r²SCAN": 3.55}}], "lowest_route_along_[-101]": {"hops_in_a_repeat": 19, "repeat_A": {"[-101]": 10.87, "[1-21]": 0.0}, "highest_hop": 2, "migration_barrier_eV": {"r²SCAN": 3.55, "PBEsol": 3.68, "RPBE": 3.38}}, "lowest_route_along_[1-21]": {"hops_in_a_repeat": 19, "repeat_A": {"[-101]": 5.44, "[1-21]": 9.42}, "highest_hop": 2, "migration_barrier_eV": {"r²SCAN": 3.55, "PBEsol": 3.68, "RPBE": 3.38}}}, {"defect": "Re as an interstitial, or on a site beside an interstitial Ir atom", "not_calculated": "The learned potential put this defect's forms, and any routes that it found, over 1 eV above another's."}], "result": {"in the perfect crystal": {"carried_in_r²SCAN_by": "Re in place of Ir, with one Ir vacancy", "activation_energy_eV": {"r²SCAN": 4.99, "PBEsol": 5.46, "RPBE": 4.78}}, "along [-101]": {"carried_in_r²SCAN_by": "Re in place of Ir, with one Ir vacancy", "activation_energy_eV": {"r²SCAN": 4.58, "PBEsol": 5.01, "RPBE": 4.38}}, "along [1-21]": {"carried_in_r²SCAN_by": "Re in place of Ir, with one Ir vacancy", "activation_energy_eV": {"r²SCAN": 4.58, "PBEsol": 5.01, "RPBE": 4.38}}, "segregation_energy_eV_negative_if_bound": {"r²SCAN": 0.19, "PBEsol": 0.15, "RPBE": 0.16}, "easiest_top_over_the_lowest_state_in_the_perfect_crystal_eV": {"r²SCAN": 4.78, "PBEsol": 5.16, "RPBE": 4.54}, "easiest_direction_less_the_perfect_crystal_eV": {"r²SCAN": -0.41, "PBEsol": -0.44, "RPBE": -0.4}, "agreement": "The methods agree on the sign. In r²SCAN, PBEsol and RPBE the activation energy is lower along the interface. They span 0.04 eV, or 9% of the largest.", "with_the_segregation_energy_counted": {"about": "That difference plus the segregation energy is the change in the activation energy of the flux of Re, while it's dilute and in equilibrium with the perfect crystal. A strongly bound one soon fills its sites, and then gains less.", "easiest_direction_less_the_perfect_crystal_eV": {"r²SCAN": -0.21, "PBEsol": -0.3, "RPBE": -0.24}, "agreement": "The methods agree on the sign. In r²SCAN, PBEsol and RPBE that flux has a lower activation energy along the interface. They span 0.09 eV, or 30% of the largest."}, "log10_rates": {"about": "The common logarithm of (kT/h) exp(−E/kT), per second, with that activation energy as E. The prefactor is assumed, and entropies and correlation are left out, so it may be off by a few powers of ten.", "at_100_C": {"easiest direction": {"r²SCAN": -49.0, "PBEsol": -54.8, "RPBE": -46.3, "spread": 8.5}, "perfect crystal": {"r²SCAN": -54.5, "PBEsol": -60.9, "RPBE": -51.7, "spread": 9.2}}, "at_400_C": {"easiest direction": {"r²SCAN": -21.1, "PBEsol": -24.4, "RPBE": -19.6, "spread": 4.8}, "perfect crystal": {"r²SCAN": -24.2, "PBEsol": -27.7, "RPBE": -22.6, "spread": 5.1}}}}, "structures": {"of": "Re in place of Ir, with one Ir vacancy, at the interface, relaxed in r²SCAN", "cell_A": [[10.8748, 0.0, 0.0], [-5.4374, 9.4178, 0.0], [5.4374, -3.1393, 22.7769]], "interface_at_z_A": 11.39, "symbols": "N N N N N N N N N N N N N Ti Ti Ti Ti Ti Ti Ti Ti Ti Ti Ti Ti Ti Ir Ir Ir Ir Ir Ir Ir Ir Ir Ir Ir Ir Ir Ir Ir Ir Ti Ti Ti Ti Ti Ti Ti Ti Ti Ti Ti Ti Ti N N N N N N N N N N N N N Ti Ti Ti Ti Ti Ti Ti Ti Ti Ti Ti Ti Ti N N N N N N N N N N N N N Ti Ti Ti Ti Ti Ti Ti Ti Ti Ti Ti Ti Ti Ir Ir Ir Ir Ir Ir Ir Ir Ir Ir Ir Ir Ir Ir Ir Ir Ir Ir Ir Ir Ir Ir Ir Ir Ir Ir Ir Ir Ir Ir Ir Ir Ir Ir Ir Ir Ir Ir Ir Ir Ir Ir Ir Ir Ir Ir Ir Ir Ir Ir Ir Ir Ir Ir Ir Ir Ir Ir Ir Ir Ir Ir Ir Ir Ir Ir Ir Ir Ir Ir Ir Ir Ir Ir Ir Ir Ir Ir Re", "lowest_form_A": [[10.06, 3.41, 18.51], [12.15, 1.18, 18.54], [2.07, 4.09, 18.52], [14.24, -1.0, 18.51], [4.22, 1.89, 18.58], [4.96, 4.81, 18.58], [-0.0, 6.28, 18.48], [6.3, -0.26, 18.52], [7.12, 2.71, 18.58], [7.94, 5.58, 18.52], [8.32, -2.42, 18.51], [9.21, 0.51, 18.54], [11.26, -1.7, 18.54], [8.82, 2.23, 19.69], [10.87, -0.0, 19.68], [11.68, 2.86, 19.7], [12.95, -2.13, 19.7], [2.96, 0.66, 19.69], [3.66, 3.53, 19.69], [9.62, 5.13, 19.69], [5.07, -1.48, 19.69], [5.98, 1.4, 19.69], [6.66, 4.48, 19.69], [1.62, 5.77, 19.69], [8.0, -0.73, 19.7], [4.53, 6.53, 19.69], [-0.0, 6.28, 21.84], [4.01, -0.76, 21.88], [2.68, 1.65, 21.89], [1.41, 3.98, 21.88], [2.77, 6.32, 21.88], [6.72, -0.77, 21.88], [5.36, 1.6, 22.01], [4.14, 3.97, 22.01], [5.53, 6.27, 21.89], [9.54, -0.8, 21.83], [8.1, 1.49, 21.89], [6.81, 3.85, 22.01], [8.18, 6.21, 21.88], [12.23, -0.75, 21.83], [10.84, 1.55, 21.83], [9.53, 3.86, 21.88], [7.48, 7.2, 12.49], [9.61, 4.92, 12.42], [4.9, -1.38, 12.43], [0.89, 2.88, 12.49], [1.8, 5.85, 12.43], [7.93, -0.67, 12.49], [2.87, 0.73, 12.48], [3.82, 3.64, 12.5], [4.64, 6.55, 12.48], [10.87, -0.01, 12.5], [5.81, 1.48, 12.5], [6.69, 4.29, 12.5], [8.79, 2.12, 12.48], [-1.68, 6.72, 13.57], [0.46, 4.6, 13.57], [1.22, 7.5, 13.57], [2.54, 2.41, 13.67], [3.37, 5.32, 13.66], [9.6, -1.19, 13.64], [4.58, 0.25, 13.65], [5.43, 3.14, 13.71], [6.26, 6.0, 13.68], [12.53, -0.52, 13.64], [7.51, 0.99, 13.68], [8.36, 3.84, 13.66], [10.48, 1.69, 13.64], [7.95, 5.54, 14.83], [10.05, 3.38, 14.84], [-0.0, 6.27, 14.76], [12.14, 1.2, 14.86], [2.1, 4.11, 14.83], [2.92, 7.01, 14.84], [3.34, -0.98, 14.84], [4.18, 1.92, 14.86], [5.01, 4.82, 14.86], [11.28, -1.7, 14.87], [6.26, -0.24, 14.83], [7.11, 2.66, 14.86], [9.2, 0.5, 14.87], [9.63, 5.07, 16.06], [11.72, 2.9, 16.08], [1.66, 5.8, 16.06], [2.93, 0.71, 16.1], [3.76, 3.62, 16.11], [4.58, 6.52, 16.1], [5.02, -1.46, 16.06], [5.86, 1.45, 16.11], [6.69, 4.35, 16.11], [12.96, -2.19, 16.08], [7.94, -0.72, 16.08], [8.79, 2.18, 16.1], [10.87, -0.0, 16.09], [8.36, 3.87, 17.34], [10.47, 1.7, 17.31], [0.42, 4.59, 17.32], [12.55, -0.5, 17.32], [2.51, 2.4, 17.33], [3.33, 5.31, 17.34], [9.2, 6.75, 17.32], [4.61, 0.23, 17.34], [5.44, 3.14, 17.38], [6.26, 6.04, 17.33], [6.68, -1.93, 17.32], [7.54, 0.97, 17.33], [9.6, -1.2, 17.31], [-4.08, 8.65, 1.4], [-0.02, 1.57, 1.39], [-1.41, 3.92, 1.4], [-2.72, 6.32, 1.4], [-1.34, 8.67, 1.41], [2.7, 1.57, 1.37], [1.32, 3.9, 1.4], [-0.0, 6.28, 1.45], [1.39, 8.61, 1.4], [5.46, 1.57, 1.37], [4.06, 3.9, 1.37], [2.74, 6.24, 1.41], [4.08, 8.62, 1.4], [8.16, 1.56, 1.37], [6.78, 3.94, 1.36], [5.44, 6.29, 1.37], [-2.72, 7.86, 3.6], [1.35, 0.8, 3.59], [-0.03, 3.14, 3.6], [-1.37, 5.5, 3.62], [-0.0, 7.85, 3.62], [4.08, 0.8, 3.61], [2.71, 3.14, 3.61], [1.35, 5.48, 3.62], [2.72, 7.83, 3.62], [6.79, 0.78, 3.6], [5.44, 3.14, 3.58], [4.08, 5.48, 3.6], [5.44, 7.85, 3.59], [9.51, 0.78, 3.6], [8.14, 3.14, 3.6], [6.79, 5.5, 3.6], [-1.36, 7.06, 5.84], [2.72, 0.02, 5.84], [1.36, 2.34, 5.84], [-0.01, 4.72, 5.84], [1.34, 7.05, 5.86], [5.45, -0.01, 5.82], [4.06, 2.34, 5.85], [2.7, 4.71, 5.82], [4.07, 7.06, 5.82], [8.16, 0.0, 5.82], [6.79, 2.37, 5.82], [5.42, 4.7, 5.82], [6.79, 7.08, 5.82], [10.87, 0.0, 5.82], [9.52, 2.36, 5.81], [8.15, 4.73, 5.82], [2.73, 6.24, 8.0], [4.1, -0.75, 8.0], [1.35, 3.89, 8.01], [6.83, -0.76, 8.01], [5.44, 1.58, 8.04], [4.06, 3.89, 8.04], [5.42, 6.27, 8.04], [9.52, -0.8, 8.04], [8.15, 1.59, 8.04], [6.77, 3.94, 8.04], [8.11, 6.31, 8.0], [12.25, -0.75, 8.04], [10.87, 1.57, 8.04], [9.47, 3.93, 8.0], [1.24, 5.52, 10.07], [0.04, 7.75, 10.07], [4.14, 0.77, 10.29], [2.66, 3.12, 10.3], [4.02, 5.45, 10.32], [2.72, 7.78, 10.27], [6.85, 0.77, 10.33], [5.43, 3.14, 10.36], [6.77, 5.55, 10.32], [5.46, 7.87, 10.34], [9.51, 0.76, 10.34], [8.13, 3.21, 10.3], [-1.29, 5.59, 10.05], [-2.66, 7.9, 10.29], [1.33, 0.8, 10.32], [-0.08, 3.18, 10.28], [2.73, 1.56, 8.05]], "top_of_the_easiest_route_A": [[10.06, 3.41, 18.51], [12.15, 1.18, 18.54], [2.07, 4.09, 18.52], [14.24, -1.0, 18.51], [4.22, 1.89, 18.58], [4.96, 4.81, 18.58], [-0.0, 6.28, 18.48], [6.3, -0.26, 18.52], [7.12, 2.71, 18.58], [7.94, 5.58, 18.52], [8.32, -2.42, 18.51], [9.21, 0.51, 18.54], [11.26, -1.7, 18.54], [8.82, 2.23, 19.69], [10.87, -0.0, 19.68], [11.68, 2.86, 19.7], [12.95, -2.13, 19.7], [2.96, 0.66, 19.69], [3.66, 3.53, 19.69], [9.62, 5.13, 19.69], [5.07, -1.48, 19.69], [5.98, 1.4, 19.69], [6.66, 4.48, 19.69], [1.62, 5.77, 19.69], [8.0, -0.73, 19.7], [4.53, 6.53, 19.69], [-0.0, 6.28, 21.84], [4.01, -0.76, 21.88], [2.68, 1.65, 21.89], [1.41, 3.98, 21.88], [2.77, 6.32, 21.88], [6.72, -0.77, 21.88], [5.36, 1.6, 22.01], [4.14, 3.97, 22.01], [5.53, 6.27, 21.89], [9.54, -0.8, 21.83], [8.1, 1.49, 21.89], [6.81, 3.85, 22.01], [8.18, 6.21, 21.88], [12.23, -0.75, 21.83], [10.84, 1.55, 21.83], [9.53, 3.86, 21.88], [7.48, 7.19, 12.48], [9.66, 4.96, 12.49], [4.9, -1.44, 12.5], [0.88, 2.89, 12.49], [1.78, 5.87, 12.5], [7.93, -0.66, 12.49], [2.89, 0.73, 12.44], [3.76, 3.66, 12.56], [4.64, 6.56, 12.5], [10.88, 0.0, 12.5], [5.8, 1.48, 12.5], [6.69, 4.29, 12.52], [8.79, 2.14, 12.41], [-1.7, 6.71, 13.61], [0.47, 4.6, 13.62], [1.22, 7.52, 13.6], [2.53, 2.4, 13.68], [3.37, 5.34, 13.69], [9.59, -1.18, 13.64], [4.57, 0.24, 13.64], [5.43, 3.14, 13.72], [6.25, 6.01, 13.69], [12.54, -0.51, 13.64], [7.51, 1.01, 13.65], [8.37, 3.84, 13.64], [10.47, 1.7, 13.63], [7.94, 5.54, 14.84], [10.04, 3.37, 14.85], [-0.0, 6.28, 14.82], [12.14, 1.2, 14.86], [2.09, 4.11, 14.86], [2.92, 7.02, 14.85], [3.33, -0.97, 14.84], [4.18, 1.92, 14.86], [5.01, 4.82, 14.88], [11.27, -1.69, 14.88], [6.26, -0.23, 14.83], [7.11, 2.66, 14.85], [9.19, 0.51, 14.85], [9.62, 5.07, 16.07], [11.72, 2.89, 16.08], [1.67, 5.8, 16.08], [2.93, 0.71, 16.1], [3.76, 3.61, 16.12], [4.58, 6.52, 16.1], [5.01, -1.45, 16.07], [5.86, 1.45, 16.11], [6.69, 4.34, 16.11], [12.96, -2.18, 16.08], [7.94, -0.71, 16.08], [8.79, 2.19, 16.09], [10.87, 0.0, 16.09], [8.36, 3.88, 17.34], [10.47, 1.69, 17.31], [0.42, 4.59, 17.33], [12.54, -0.5, 17.32], [2.51, 2.39, 17.33], [3.33, 5.31, 17.34], [9.2, 6.75, 17.33], [4.61, 0.23, 17.34], [5.44, 3.14, 17.38], [6.26, 6.04, 17.33], [6.68, -1.93, 17.32], [7.54, 0.98, 17.33], [9.6, -1.2, 17.32], [-4.08, 8.66, 1.38], [-0.02, 1.56, 1.38], [-1.4, 3.92, 1.4], [-2.73, 6.33, 1.4], [-1.34, 8.67, 1.4], [2.7, 1.57, 1.37], [1.33, 3.89, 1.4], [-0.01, 6.28, 1.46], [1.4, 8.61, 1.4], [5.46, 1.57, 1.37], [4.07, 3.9, 1.36], [2.75, 6.23, 1.41], [4.1, 8.62, 1.38], [8.16, 1.55, 1.36], [6.78, 3.94, 1.37], [5.44, 6.29, 1.37], [-2.73, 7.87, 3.6], [1.35, 0.8, 3.59], [-0.02, 3.13, 3.59], [-1.38, 5.5, 3.61], [0.0, 7.86, 3.61], [4.08, 0.81, 3.6], [2.72, 3.14, 3.6], [1.36, 5.48, 3.6], [2.73, 7.83, 3.6], [6.8, 0.78, 3.58], [5.45, 3.13, 3.6], [4.09, 5.47, 3.61], [5.45, 7.84, 3.59], [9.51, 0.78, 3.59], [8.14, 3.14, 3.58], [6.78, 5.49, 3.6], [-1.37, 7.08, 5.8], [2.73, 0.02, 5.82], [1.36, 2.35, 5.81], [-0.02, 4.72, 5.8], [1.36, 7.06, 5.79], [5.44, 0.01, 5.81], [4.11, 2.34, 5.86], [2.71, 4.69, 5.81], [4.08, 7.04, 5.82], [8.16, -0.02, 5.78], [6.81, 2.33, 5.84], [5.46, 4.67, 5.89], [6.78, 7.06, 5.83], [10.88, -0.0, 5.82], [9.52, 2.38, 5.8], [8.14, 4.72, 5.82], [-0.03, 6.31, 7.96], [4.1, -0.73, 7.99], [2.73, 1.58, 8.04], [1.3, 3.91, 8.01], [2.69, 6.26, 8.01], [6.82, -0.76, 7.98], [4.0, 3.94, 8.05], [5.45, 6.24, 8.06], [9.54, -0.85, 8.04], [8.28, 1.49, 7.95], [8.11, 6.32, 8.0], [12.24, -0.76, 8.05], [10.89, 1.59, 8.04], [9.44, 3.97, 7.98], [1.24, 5.49, 10.18], [0.02, 7.91, 10.15], [4.13, 0.85, 10.22], [2.62, 3.14, 10.34], [3.98, 5.49, 10.31], [2.7, 7.82, 10.27], [6.79, 0.87, 10.18], [5.33, 3.24, 10.53], [6.77, 5.62, 10.37], [5.43, 7.9, 10.35], [9.49, 0.76, 10.35], [8.01, 3.27, 10.15], [-1.43, 5.6, 10.15], [-2.69, 7.98, 10.3], [1.28, 0.84, 10.35], [-0.18, 3.17, 10.3], [6.16, 2.73, 8.22]]}, "notes_on_the_results": {"doubts": ["For Re in place of Ir, with one Ir vacancy, at the interface: the host can rebuild around it into a structure that is 0.88 eV lower in r²SCAN, at the relaxations' settings. That was set aside, so its forms here are only metastable, and a route through rebuilt ones might have a lower top.", "For Re in place of Ir, with one Ir vacancy, at the interface: the final single point at its highest point along [-101] is magnetic, which lowers it by 0.12 eV in r²SCAN, and it wasn't relaxed in that state.", "For Re in place of Ir, with one Ir vacancy, at the interface: the final single point at its highest point along [1-21] is magnetic, which lowers it by 0.12 eV in r²SCAN, and it wasn't relaxed in that state.", "For Re in place of Ir, with one Ir vacancy, in the perfect crystal: the final single point at its highest point in any direction is magnetic, which lowers it by 0.19 eV in r²SCAN and 0.07 eV in RPBE, and it wasn't relaxed in that state."]}, "run_times": ["search for forms and paths on the learned potential PET-MAD, 19 runs (107 to 187 atoms): 2 to 4,530 s each on 8 vCPUs (AMD EPYC, AMD EPYC 9755, Intel Xeon).", "search for forms and paths on the learned potential PET-MAD, 3 runs (186 to 188 atoms): 35 to 7,724 s each on 16 vCPUs (AMD EPYC, AMD EPYC 9755, Intel Xeon).", "force constants on the learned potential PET-MAD, from which DFT's optimiser starts, 16 runs (186 to 187 atoms): 57 to 261 s each on 8 vCPUs (AMD EPYC, AMD EPYC 9755, Intel Xeon).", "r²SCAN relaxations of forms, paths and saddles in the DFT code, 18 runs (186 to 187 atoms): 20 to 122 s each on one H100.", "r²SCAN single point, with a search for lower electronic states, in the DFT code, 8 runs (186 to 187 atoms): 86 to 104 s each on one H100.", "PBEsol stresses of the perfect crystal, for its lattice, in the DFT code (1 atoms): 5 s on 16 vCPUs (AMD EPYC).", "PBEsol single point, with a search for lower electronic states, in the DFT code, 9 runs (107 to 187 atoms): 22 to 61 s each on one H100.", "RPBE stresses of the perfect crystal, for its lattice, in the DFT code (1 atoms): 5 s on 16 vCPUs (AMD EPYC).", "RPBE single point, with a search for lower electronic states, in the DFT code, 9 runs (107 to 187 atoms): 23 to 47 s each on one H100.", "r²SCAN single point, with a search for lower electronic states, in the DFT code, 8 runs (107 to 187 atoms): 41 to 126 s each on one H200.", "PBEsol single point, with a search for lower electronic states, in the DFT code, 2 runs (108 to 187 atoms): 20 to 70 s each on one H200.", "RPBE single point, with a search for lower electronic states, in the DFT code, 2 runs (108 to 187 atoms): 27 to 78 s each on one H200.", "r²SCAN relaxations of forms, paths and saddles in the DFT code, 5 runs (107 to 108 atoms): 296 to 993 s each on 8 vCPUs (AMD EPYC)."]}